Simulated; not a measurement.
{"material": "amorphous Si₇₉Mg₂₁ oxide", "family": "silicate, aluminate and oxynitride glasses", "design": {"Al": 0, "Mg": 21, "Sr": 0, "La": 0, "Y": 0, "Sc": 0, "Ta": 0, "Ti": 0, "nitrogen": 0}, "nominal_atomic_percent": {"Si": 28.32, "Mg": 7.53, "O": 64.16}, "method": "One small cell of this glass, which a learned potential quenched from the melt. r²SCAN in the DFT code relaxed the atoms without spin, in a cell whose volume the potential had set, and HSE06 was run on the result. A gap lies between a cell's highest filled and lowest empty levels at Γ, so tail and defect states count. The formation energy is from the elements' crystals and O₂ and N₂ molecules, with no correction. The quench is many orders of magnitude faster than any real melt's, and the glass has no hydrogen or pores, so a deposited film may be denser or lighter. This composition may crystallise or unmix when it is really melted.", "check_against_measurements": "None of these values has been checked against measurements.", "atoms_in_the_cell": {"Mg": 6, "O": 52, "Si": 23}, "shows_crystalline_order": false, "formation_energy_ev_per_atom": -2.89, "r2scan_gap_ev": 4.734, "hse06_gap_ev": 5.835, "relaxation": {"converged": true, "steps": 6, "energy_change_ev": -0.095, "largest_force_left_ev_per_angstrom": 0.042}, "structure_from_the_learned_potential": {"cubic_cell_side_angstrom": 10.51, "positions_angstrom": {"Mg": [[6.441, 2.433, 10.433], [8.693, 0.833, 9.65], [0.666, 9.406, 0.355], [8.621, 7.418, 4.478], [4.906, 3.622, 2.127], [1.497, 1.263, 9.418]], "O": [[9.302, 3.622, 6.982], [5.062, 4.255, 6.79], [0.872, 8.324, 1.863], [9.073, 6.132, 6.2], [5.746, 6.267, 5.055], [6.052, 6.508, 0.965], [3.081, 3.107, 5.671], [10.386, 2.086, 8.896], [4.781, 3.581, 0.071], [0.366, 2.723, 1.794], [6.04, 1.59, 4.34], [2.174, 3.588, 0.206], [0.826, 5.129, 2.172], [7.628, 8.63, 0.863], [3.966, 8.062, 5.426], [9.673, 9.067, 3.821], [4.55, 7.507, 2.881], [7.286, 4.212, 5.446], [8.491, 8.458, 6.326], [0.478, 7.923, 7.105], [8.376, 10.405, 8.049], [0.356, 0.705, 3.279], [0.197, 6.851, 4.041], [1.062, 9.844, 8.996], [3.34, 2.85, 8.411], [7.971, 2.79, 9.291], [3.126, 5.337, 9.122], [6.205, 10.383, 2.375], [4.045, 0.029, 4.91], [2.92, 3.583, 2.712], [9.761, 0.359, 0.788], [6.781, 0.471, 10.4], [3.356, 6.936, 0.584], [8.35, 1.025, 3.208], [6.596, 10.17, 5.98], [1.396, 4.358, 4.576], [8.792, 6.295, 0.568], [4.868, 4.011, 4.125], [9.182, 0.376, 5.553], [5.049, 8.924, 0.625], [9.475, 4.555, 4.281], [1.822, 9.01, 4.275], [2.373, 9.697, 6.747], [6.465, 2.501, 1.927], [4.973, 1.596, 6.785], [0.854, 6.648, 10.072], [7.777, 6.887, 2.931], [9.882, 4.67, 9.285], [3.247, 5.808, 4.399], [1.724, 0.679, 0.82], [9.114, 7.118, 8.694], [2.653, 7.824, 8.619]], "Si": [[5.759, 4.664, 5.357], [2.473, 6.684, 9.747], [6.78, 1.285, 2.931], [5.413, 0.677, 5.512], [1.583, 3.76, 1.716], [9.362, 3.281, 8.604], [8.816, 4.541, 5.769], [4.084, 2.942, 6.922], [3.447, 3.871, 9.719], [9.452, 7.422, 7.164], [9.799, 6.159, 9.845], [6.442, 9.766, 0.877], [0.352, 5.233, 3.747], [9.494, 0.203, 3.978], [0.64, 8.336, 3.402], [3.017, 9.352, 5.3], [4.398, 6.927, 4.39], [0.404, 1.109, 1.671], [4.737, 7.459, 1.261], [3.036, 4.161, 4.372], [7.592, 7.058, 1.382], [8.133, 10.091, 6.559], [1.615, 8.84, 7.881]]}}, "structure_relaxed_by_dft": {"cubic_cell_side_angstrom": 10.51, "positions_angstrom": {"Mg": [[6.464, 2.444, 10.44], [8.69, 0.824, 9.66], [0.684, 9.424, 0.365], [8.638, 7.439, 4.476], [4.882, 3.575, 2.147], [1.455, 1.237, 9.425]], "O": [[9.3, 3.623, 6.975], [5.05, 4.269, 6.763], [0.907, 8.347, 1.868], [9.077, 6.143, 6.212], [5.743, 6.263, 5.021], [6.059, 6.528, 0.97], [3.068, 3.097, 5.662], [10.381, 2.085, 8.89], [4.769, 3.578, 0.085], [0.344, 2.72, 1.769], [6.051, 1.571, 4.356], [2.16, 3.605, 0.199], [0.82, 5.128, 2.165], [7.614, 8.642, 0.869], [3.967, 8.037, 5.429], [9.677, 9.074, 3.801], [4.542, 7.496, 2.868], [7.285, 4.223, 5.451], [8.486, 8.452, 6.308], [0.461, 7.938, 7.102], [8.448, 10.36, 8.07], [0.367, 0.7, 3.265], [0.218, 6.862, 4.028], [1.053, 9.832, 8.999], [3.364, 2.865, 8.409], [7.969, 2.778, 9.271], [3.131, 5.333, 9.114], [6.21, 10.365, 2.383], [4.068, 0.013, 4.944], [2.901, 3.572, 2.71], [9.776, 0.356, 0.779], [6.771, 0.487, 10.406], [3.36, 6.928, 0.576], [8.353, 1.014, 3.193], [6.607, 10.19, 6.039], [1.364, 4.339, 4.563], [8.801, 6.304, 0.587], [4.858, 3.997, 4.125], [9.173, 0.371, 5.547], [5.038, 8.938, 0.622], [9.46, 4.6, 4.27], [1.834, 9.018, 4.288], [2.398, 9.683, 6.766], [6.459, 2.489, 1.943], [4.974, 1.615, 6.792], [0.856, 6.636, 10.064], [7.776, 6.909, 2.937], [9.875, 4.663, 9.293], [3.231, 5.797, 4.38], [1.731, 0.685, 0.82], [9.111, 7.125, 8.707], [2.647, 7.815, 8.621]], "Si": [[5.759, 4.668, 5.335], [2.474, 6.674, 9.744], [6.778, 1.263, 2.94], [5.429, 0.676, 5.542], [1.562, 3.752, 1.706], [9.356, 3.276, 8.603], [8.825, 4.56, 5.769], [4.082, 2.959, 6.904], [3.446, 3.876, 9.728], [9.438, 7.434, 7.176], [9.797, 6.156, 9.845], [6.434, 9.775, 0.872], [0.352, 5.248, 3.734], [9.504, 0.211, 3.973], [0.65, 8.354, 3.398], [3.034, 9.339, 5.318], [4.391, 6.914, 4.37], [0.406, 1.105, 1.658], [4.74, 7.473, 1.248], [3.007, 4.153, 4.367], [7.595, 7.082, 1.388], [8.158, 10.088, 6.579], [1.605, 8.827, 7.883]]}}, "run_times": ["a learned potential's quench at 7 K/ps in LAMMPS, 4 melts to a run, 4 runs (399 atoms): 4,637 to 5,156 s each on 4 vCPUs (AMD EPYC).", "a learned potential's quench of 6 small cells in LAMMPS (81 atoms): 271 s on 4 vCPUs (AMD EPYC).", "r²SCAN relaxation, 6 runs (78 to 81 atoms): 20 to 71 s each on 16 vCPUs (AMD EPYC, Intel Xeon).", "r²SCAN single point, 6 runs (78 to 81 atoms): 6 to 17 s each on 16 vCPUs (AMD EPYC, Intel Xeon).", "HSE06 single point, 6 runs (78 to 81 atoms): 14 to 53 s each on 16 vCPUs (AMD EPYC, Intel Xeon)."]}